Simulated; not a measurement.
{"film": "amorphous In–Ga–Zn oxide (In:Ga:Zn = 2:1:1)", "defect": "one F in place of an O", "series": "F atoms in place of O in amorphous In–Ga–Zn oxide (In:Ga:Zn = 2:1:1), from site to site", "method": "Plane-wave PAW DFT in our DFT code, at the one k-point (¼, ¼, ¼) and at the film's own fixed lattice. r²SCAN found the structures, with the middle of a smooth cutoff at 330 eV in the searches and then at 540 eV. HSE06, DD-PBE0 and HISS are single points at those structures, at 510 eV. DD-PBE0 has 1/ε∞ = 0.267 of exact exchange, by the film's calculated ε∞, and HISS is a double range-separated hybrid. An even number of electrons was relaxed without spin, and then tested for a lower magnetic state in r²SCAN, but not in the hybrids. \"HSE06, relaxed\" is no single point, but has each structure converged again in HSE06. At each charge DFT relaxed starting structures about the site. Where a first round of those gave a form of the wanted sort, with an even number of electrons, a learned potential proposed more. The lowest form of that sort was taken, which needn't be the lowest in the cell. Where hops were searched, it then settled, step by step, into any lower minimum that it reaches with its charge kept, either over less than 0.2 eV or, if that minimum is no hop away, by a way no higher than its lowest hop. The film wasn't annealed about it. At +1 it's the ion F⁻ at the chosen O's site, or within 2.5 Å of it. At −1, r²SCAN searched for a form that traps two further electrons on metals, of which one lies within 4.2 Å of that site or of the ion. Where there is none, or the level (+1/−1) lies over the conduction edge, it's a shallow donor as far as this search shows, and any such trap is at most metastable. Its starts had the ion at or beside its site, so that form and level are for an ion that has had no time to diffuse away. Parting into a neutral vacancy and a distant ion is often lower, and is estimated apart, where both were calculated. That adds the vacancy's formation energy to that of the added ion that is its cell's lowest in r²SCAN, with no interaction or barrier. Charge 0 wasn't searched, since all three traps of one electron that we tested gave it to the band in a larger cell. A hop moves the defect by over 1.5 Å, or changes which anions are bonded to each other. It keeps its charge all the way, and in r²SCAN has a barrier back of at least 0.15 eV. Ways on which the charge leaves for a band weren't aimed at, and don't count. A move of under 2.5 Å counts only if the ion both loses a metal and gains one. Changing places with an O was hardly searched. A hop may only cross the void that it's in, and leaving that can take several times as much, so the lowest doesn't show how mobile it is. Its hops were aimed at places between the film's atoms. Most leave its own site vacant, though an O may move in. Those by way of a second vacancy, which may be far lower, weren't searched. A hop's barrier is r²SCAN's highest saddle over the start, with no zero-point energy or correction for images. Where it has several, those within 0.1 eV of that one were tested too, and some lower ones, as where its prefactor is large. Its rate adds the waiting time over any of them that lengthens the wait by a quarter or more in some method. An untested one may still be the slowest. A rate is along that one way, and counts no time in any minimum but the start. A hop's end may fall further. A single hop may be undone, so these aren't the activation energies of diffusion. Climbing-image nudged elastic bands (NEBs) ran towards the likeliest neighbouring minima. A saddle was sought at each hump, and any that converged was relaxed down both sides, until saddles, or NEBs with no hump, joined the two ends, or a few rounds had run. The lowest hops found are given, with each sort of end in turn. Rates are from harmonic transition-state theory with quantum modes and no thermal expansion, times Skodje and Truhlar's tunnelling factor for a parabolic barrier. A prefactor is one saddle's rate divided by exp(−barrier/kT), so it includes the zero-point energy, which the barrier leaves out. Every method's rate has r²SCAN's prefactor, in which any other mode within 15 cm⁻¹ of zero counts as 15. The modes are the whole cell's, at the lower cutoff. Structures and charges are r²SCAN's. A way that was still unjoined after a few rounds of NEBs was dropped, unless those put it under every joined hop, in which case more were run. In, Ga and Zn count as bonded to O, F or N within 2.65, 2.35 and 2.5 Å, and to Cl within 0.35 more. Two anions are bonded within 2.1 Å, or 2.3 with Cl. A metal's count of O leaves out an added O₂. Its bond to O is broken or made if it passes that length by 0.15 Å on both sides.", "film's_making": "The film is modelled by 8 cubic, periodic and stoichiometric cells of 171 atoms, with no surface and no hydrogen of their own. A learned potential cooled each from a melt, at 10 K/ps from 1,900 to 700 K, at no pressure. r²SCAN relaxed the cells to zero pressure, though a cube keeps a shear stress of about 1 GPa, and aged them: it put a vacancy (neutral, and +2) or a proton at each O, or a hydride beside each metal atom, relaxed, undid that and relaxed again, and kept any form that was over 0.04 eV lower with no O–O or metal–metal bond. A wider search can still find lower ones. A sputtered or ALD film isn't made so, and its structure may differ.", "known_errors": "At 14 sites of seven such defects in two compositions, r²SCAN's search was repeated with about twice the starts and paths. Two, of F and Cl in an O's place, found lower starts and hadn't ended. Of the others' 14 lowest barriers, eight stayed within 0.05 eV, and six fell, by 3 to 23%, so a lower hop is often missed. Converged again in cells four times as large, in r²SCAN at the lower cutoff, 13 barriers moved by 0.06 eV (root mean square; 4% of their mean), and one of them by about 20%. Another, which moves 26 atoms, didn't converge there. At the same structures, 94 r²SCAN barriers, none of them O₂'s, differed in VASP by 0.05 eV (root mean square; 4% of their mean), and the oxide ion's by 9%. Against the RPA at the same structures, 131 barriers of F, Cl, N₂ and the oxide ion differed by 8% in r²SCAN, 4% in HSE06, 5% in DD-PBE0 and 14% in HISS (root mean squares, over their mean of 1.3 eV). These defects' prefactors weren't tested, and nor was the harmonic approximation.", "lab_check": "We know of no measured barrier or rate that is surely this defect's, so these values are unchecked.", "cell": {"atoms": "In36 Ga18 Zn18 O99", "side_Å": 13.0, "film's_density_g/cm³": 6.1}, "site": "cell 6, site 131 (In3), an O that was chosen at random, apart from its cell's others", "charges": [{"charge": "+1", "start": {"it_is": "a fluoride ion", "its_anions": [{"atom": "F", "its_metals_(and_how_many_O_each_has)": "In at 2.11 Å (4 O), In at 2.14 Å (5 O), In at 2.65 Å (5 O)", "Bader_charge_e": -0.8}]}, "search": "18 relaxations at neighbouring places, 8 NEBs and 6 saddles, some of which may be the same", "hops": [{"hop": "F moves to another place", "its_move_Å": 3.93, "its_metals": {"kept": "In", "lost": "In2", "gained": "InZn"}, "from_its_site_at_the_start_and_the_end_Å": [0.4, 4.0], "an_O_ends_within_1_Å_of_where_it_was": false, "saddles_on_the_way": 1, "film's_change": {"furthest_move": "F by 3.93 Å", "move_over_0.5_Å": "1 F", "bonds_made": "1 In–O"}, "saddle": {"its_unstable_mode_moves_most": "F", "its_anions": [{"atom": "F", "its_metals_(and_how_many_O_each_has)": "In at 2.39 Å (5 O), In at 2.55 Å (5 O), In at 2.56 Å (5 O)", "Bader_charge_e": -0.83}], "atoms_within_3.5_Å_of_the_moving_F_xyz": "F 0.00 0.00 0.00; In -2.34 0.02 0.45; O 1.58 -1.83 0.65; In 0.59 -0.95 2.29; In -0.97 1.66 -1.68; O -1.73 1.98 0.27; O -2.09 -0.21 -1.65; Zn 1.38 2.14 0.97; O -1.52 -0.83 2.19; O 0.92 2.39 -1.20; Zn 2.10 0.99 -1.67; In 0.96 -2.37 -1.30; O 1.49 0.92 2.63; O 2.26 -0.87 -2.04; Zn 3.23 -0.54 0.29; O 3.08 1.41 0.26", "imaginary_wavenumber_cm⁻¹": 87}, "end": {"it_is": "a fluoride ion", "its_anions": [{"atom": "F", "its_metals_(and_how_many_O_each_has)": "Zn at 2.03 Å (3 O), In at 2.23 Å (4 O), In at 2.61 Å (5 O)", "Bader_charge_e": -0.81}]}, "end_over_the_start_eV": {"r²SCAN": 1.27, "HSE06": 1.35, "DD-PBE0": 1.36, "HISS": 1.43, "HSE06, relaxed": 1.35}, "barrier_eV": {"r²SCAN": 2.12, "HSE06": 2.2, "DD-PBE0": 2.22, "HISS": 2.41, "HSE06, relaxed": 2.19}, "barrier's_range_across_methods": {"eV": 0.29, "percent_of_their_mean": 13}, "zero-point_change_eV": -0.05, "rates": {"100 °C": {"prefactor_THz": 130.0, "log10_of_the_rate_per_second": {"r²SCAN": -14.4, "HSE06": -15.5, "DD-PBE0": -15.9, "HISS": -18.4, "HSE06, relaxed": -15.5}, "range_in_decades": 3.9}, "250 °C": {"prefactor_THz": 120.0, "log10_of_the_rate_per_second": {"r²SCAN": -6.3, "HSE06": -7.1, "DD-PBE0": -7.3, "HISS": -9.1, "HSE06, relaxed": -7.1}, "range_in_decades": 2.8}, "400 °C": {"prefactor_THz": 110.0, "log10_of_the_rate_per_second": {"r²SCAN": -1.8, "HSE06": -2.4, "DD-PBE0": -2.6, "HISS": -4.0, "HSE06, relaxed": -2.4}, "range_in_decades": 2.2}}}], "barriers_of_the_other_hops_that_were_found,_in_r²SCAN_at_the_lower_cutoff_eV": [2.44, 2.61, 2.76]}], "note_on_the_runs": "A run of rough relaxations has up to four, with the time of all and the steps of the longest.", "run_times": ["rough r²SCAN relaxations of a search, in our DFT code, 5 runs (171 atoms): 370 to 1,576 s each on 4 vCPUs (AMD EPYC, Intel Xeon).", "rough r²SCAN bands, with their saddles and descents, in our DFT code, 8 runs (171 atoms): 619 to 2,925 s each on 4 vCPUs (AMD EPYC, Intel Xeon).", "r²SCAN saddle search and single point, in our DFT code (171 atoms): 475 s on 8 vCPUs (Intel Xeon).", "single points in HSE06, DD-PBE0, HISS, with the search for lower states, in our DFT code, 2 runs (171 atoms): 768 to 877 s each on 16 vCPUs (AMD EPYC).", "HSE06 saddle search and single point, in our DFT code (171 atoms): 1,055 s on 16 vCPUs (AMD EPYC).", "r²SCAN relaxation and single point, in our DFT code (171 atoms): 201 s on 8 vCPUs (AMD EPYC).", "HSE06 relaxation and single point, in our DFT code (171 atoms): 559 s on 16 vCPUs (AMD EPYC).", "the whole cell's rough r²SCAN force constants, by finite differences, in our DFT code, 2 runs (171 atoms): 238 to 291 s each on one H100."]}